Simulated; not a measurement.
{"material": "R3m GeTe(11-20) on P-3m1 Sm₂O₂S(0001)", "family": "junctions of semiconductors and insulators", "design": {"substrate": "Sm2O2S", "film": "GeTe", "fit": 1}, "method": "One abrupt interface between two stoichiometric slabs in vacuum, at 0 K, with the film strained to the substrate. Indices are on the axes of each space group's standard setting. Each crystal was relaxed beforehand in r²SCAN+rVV10 in VASP. The learned potential PET-MAD ranked its faces and endings, and with D3 chose the arrangement, and but for magnetic metals and some other magnets set the film's thinning and inner displacements and each slab's far face, which DFT holds as they are. r²SCAN+rVV10 in our DFT code (PAW, 480 eV, dipole correction) relaxed up to 6 Å on each side of the interface, and the same atoms of each slab alone, for up to three pairs of endings. The values are those of the pair with the highest work of separation less the cost of its two cuts, which is the potential's less what the bare slabs gain in DFT. Band edges are those of the unstrained bulk crystals in HSE06, plus any spin–orbit shift, lined up by the atoms' potentials in each slab's middle, and followed to the interface along any field there. The spin–orbit shifts of GeTe are HSE06's own, on that build. They're how far the whole zone's edges move, against the mean potential, when the coupling is turned on. The spin–orbit shifts of Sm₂O₂S are from r²SCAN in VASP.", "check_against_measurements": {"summary": "The valence offsets were compared with published measurements on 103 pairs, whatever face was measured, and the conduction offsets on 40, many of them derived from measured gaps. They were 0.91 and 0.93 eV off (root mean square). Half of the valence offsets were within 0.38 eV, but 19 missed by over 1 eV, and the worst by 3.9 eV. Sorted afterwards, those with a face that is said to be made neutral by a partly filled plane, or with a warning of a field, did no better than predicting no change, and those with a gap of over 6 eV were about 1.2 eV off. The work and the dipole are unchecked. About a fifth of the library was added after this comparison: most of its magnets, ordered alloys and semimetals, every crystal of over 24 atoms, and those with Pr, Nd or a noble gas.", "properties": {"valence offset": {"bar": "missed, with a mean error in a change of 0.92 eV, against a bar of 0.35 and 1.76 for predicting no change", "least_change_taken_as_resolved": "0.95 eV"}, "conduction offset": {"bar": "missed, with a mean error in a change of 0.70 eV, against a bar of 0.35 and 1.42 for predicting no change", "least_change_taken_as_resolved": "0.95 eV"}}}, "known_limit": "Where our DFT code holds a lanthanide's 4f shell in the core, it uses pslibrary's PAW files with an added f projector. That projector was set by agreement with VASP, so a repeat in VASP isn't wholly independent. Our DFT code often warns that a k-mesh, which is shifted off Γ, lacks the crystal's symmetry. For 107 bulk crystals with that warning, the HSE06 gaps were within 0.1 eV of VASP's. Its effect on the slabs is untested.", "warnings": ["The 4f electrons of Sm are held in the core, as for a trivalent atom, by pslibrary's PAW files with an added f projector that was set by agreement with VASP.", "Nothing tests how far the two crystals would react in time, or whether this interface could be grown. Other faces, endings or oxygen contents can give very different values."], "caution": "Some of these results are doubtful; see the notes after them.", "substrate": {"formula": "Sm2O2S", "space_group": "P-3m1", "lattice_lengths_A": [3.892, 3.892, 6.72], "face": "(0001)", "cells_in_the_ending": 1, "outer_planes_before_relaxing": "O, Sm at 0.6 Å, S at 2.5 Å", "on_the_relaxed_bare_face": "each element's outermost atom lies at a depth of 0.0 Å for O, 0.6 Å for Sm and 2.5 Å for S", "hse06_gap_eV": 3.93, "r2scan_rvv10_gap_without_spin_orbit_coupling_eV": 3.23, "spin_orbit_coupling_included": true, "bare_ionisation_energy_eV": 5.91, "bare_electron_affinity_eV": 1.98}, "film": {"formula": "GeTe", "space_group": "R3m", "lattice_lengths_A": [4.177, 4.177, 10.751], "face": "(11-20)", "cells_in_the_ending": 1, "outer_planes_before_relaxing": "GeTe, GeTe at 2.1 Å", "on_the_relaxed_bare_face": "each element's outermost atom lies at a depth of 0.0 Å for Te and 0.3 Å for Ge", "note": "The lattice lengths are the unstrained crystal's, and the bare levels the strained film's.", "hse06_gap_eV": 0.6, "r2scan_rvv10_gap_without_spin_orbit_coupling_eV": 0.55, "spin_orbit_coupling_included": true, "bare_ionisation_energy_eV": 4.69, "bare_electron_affinity_eV": 4.09}, "fit": "4 cells of GeTe(11-20) on 8 of Sm₂O₂S(0001), with [1-102] along [11-20], in 104.9 Å² and 208 atoms; the film is strained by +4.5% and −3.2% in the plane and −1.4% along its normal", "values": {"valence_offset_eV": 2.23, "conduction_offset_eV": -1.1, "work_of_separation_J_per_m2": 0.52, "shortest_distance_across_A": 1.97, "interface_dipole_eV": 1.01, "alignment": "straddling (type I), with the lower conduction edge in GeTe and the higher valence edge in GeTe"}, "standard_errors": {}, "definitions": {"valence_offset_eV": "The film's valence edge less the substrate's.", "conduction_offset_eV": "The film's conduction edge less the substrate's.", "work_of_separation_J_per_m2": "The energy to part the interface into two relaxed slabs, with the film still strained.", "shortest_distance_across_A": "The shortest distance between an atom of the substrate and one of the film.", "interface_dipole_eV": "How far joining raises the film's levels against the substrate's, from where a common vacuum level puts them."}, "search": ["the learned potential PET-MAD, with D3's dispersion, relaxed 32 placings, and has a work of separation of 0.62 J/m² for this one", "Sm₂O₂S ends, before relaxing and in one cell of its face, in O, Sm at 0.6 Å, S at 2.5 Å", "GeTe ends, before relaxing and in one cell of its face, in GeTe, GeTe at 2.1 Å", "the potential has no spin, and was given Y in place of Sm"], "other_endings": [], "bonding": "shortest distance across 1.97 Å (Ge–O, the film's atom first); contacts within 1.17 times their covalent radii and 0.7 Å of both atoms' shortest: Ge–O 1.9 per nm² at 1.97–1.98 Å, Te–Sm 4.8 per nm² at 3.28–3.88 Å, Ge–Sm 1.9 per nm² at 3.45–3.49 Å", "structure": {"cell_A": [[-7.784, 0.0, 0.0], [3.892, -13.482, 0.0], [0.0, 0.0, 56.0]], "symbols": "O Sm S Sm O O Sm S Sm O O Sm S Sm O O Sm S Sm O O Sm S Sm O O Sm S Sm O O Sm S Sm O O Sm S Sm O O Sm S Sm O O Sm S Sm O O Sm S Sm O O Sm S Sm O O Sm S Sm O O Sm S Sm O O Sm S Sm O O Sm S Sm O O Sm S Sm O O Sm S Sm O O Sm S Sm O O Sm S Sm O O Sm S Sm O O Sm S Sm O O Sm S Sm O O Sm S Sm O Ge Te Ge Te Ge Te Ge Te Ge Te Ge Te Ge Te Ge Te Ge Te Ge Te Ge Te Ge Te Ge Te Ge Te Ge Te Ge Te Ge Te Ge Te Ge Te Ge Te Ge Te Ge Te Ge Te Ge Te Ge Te Ge Te Ge Te Ge Te Ge Te Ge Te Ge Te Ge Te Ge Te Ge Te Ge Te Ge Te Ge Te Ge Te Ge Te Ge Te Ge Te Ge Te Ge Te Ge Te", "substrate_atoms": 120, "positions_from_the_learned_potential_A": [[-1.95, -7.87, 7.41], [-0.0, -8.99, 7.96], [-1.95, -10.11, 9.81], [-1.95, -7.87, 11.66], [0.0, -8.99, 12.19], [-1.95, -7.86, 13.93], [0.0, -8.99, 14.53], [-1.95, -10.11, 16.42], [-1.95, -7.86, 18.31], [0.0, -8.99, 18.91], [-1.95, -7.86, 20.65], [-0.0, -8.99, 21.17], [-1.93, -10.17, 22.98], [-1.99, -8.19, 24.83], [-0.01, -9.02, 25.31], [-3.89, -4.5, 7.41], [-1.95, -5.62, 7.96], [-3.89, -6.74, 9.81], [-3.9, -4.5, 11.66], [-1.95, -5.62, 12.19], [-3.89, -4.49, 13.93], [-1.95, -5.62, 14.53], [-3.89, -6.74, 16.42], [-3.89, -4.49, 18.31], [-1.95, -5.62, 18.91], [-3.89, -4.49, 20.65], [-1.94, -5.62, 21.19], [-3.8, -6.72, 23.12], [-3.99, -4.53, 24.89], [-1.92, -4.86, 25.89], [-5.84, -1.12, 7.41], [-3.89, -2.25, 7.96], [-5.84, -3.37, 9.81], [-5.84, -1.13, 11.66], [-3.89, -2.25, 12.19], [-5.84, -1.12, 13.93], [-3.89, -2.25, 14.53], [-5.84, -3.37, 16.42], [-5.84, -1.12, 18.31], [-3.89, -2.25, 18.91], [-5.84, -1.12, 20.65], [-3.88, -2.24, 21.17], [-5.78, -3.35, 23.03], [-5.9, -1.01, 24.75], [-4.0, -2.15, 25.7], [1.95, -7.87, 7.41], [-3.89, -8.99, 7.96], [1.94, -10.11, 9.81], [1.94, -7.87, 11.66], [-3.89, -8.99, 12.19], [1.95, -7.86, 13.93], [-3.89, -8.99, 14.53], [1.95, -10.11, 16.42], [1.95, -7.86, 18.31], [-3.89, -8.99, 18.91], [1.95, -7.86, 20.65], [-3.89, -9.0, 21.16], [1.92, -10.1, 22.97], [1.93, -7.89, 24.86], [-3.93, -9.18, 25.26], [-0.0, -4.5, 7.41], [-5.84, -5.62, 7.96], [-0.0, -6.74, 9.81], [-0.0, -4.5, 11.66], [-5.84, -5.62, 12.19], [0.0, -4.49, 13.93], [-5.84, -5.62, 14.53], [0.0, -6.74, 16.42], [0.0, -4.49, 18.31], [-5.84, -5.62, 18.91], [0.0, -4.49, 20.65], [-5.84, -5.62, 21.17], [-0.08, -6.69, 23.11], [0.12, -4.33, 24.89], [-5.8, -5.66, 25.3], [-1.95, -1.12, 7.41], [-0.0, -2.25, 7.96], [-1.95, -3.37, 9.81], [-1.95, -1.13, 11.66], [0.0, -2.25, 12.19], [-1.95, -1.12, 13.93], [0.0, -2.25, 14.53], [-1.95, -3.37, 16.42], [-1.95, -1.12, 18.31], [0.0, -2.25, 18.91], [-1.95, -1.12, 20.65], [-0.01, -2.24, 21.16], [-1.98, -3.36, 23.08], [-1.85, -1.06, 24.88], [0.06, -2.12, 25.29], [-0.0, -11.24, 7.41], [1.94, -12.36, 7.96], [-0.0, -13.48, 9.81], [-0.0, -11.24, 11.66], [1.95, -12.36, 12.19], [0.0, -11.24, 13.93], [1.95, -12.36, 14.53], [-3.89, -0.0, 16.42], [0.0, -11.24, 18.31], [1.95, -12.36, 18.91], [0.0, -11.24, 20.65], [1.94, -12.34, 21.16], [-3.88, -0.04, 23.02], [0.02, -11.28, 24.88], [1.95, -12.34, 25.29], [-3.89, -11.24, 7.41], [-1.95, -12.36, 7.96], [3.89, -13.48, 9.81], [-3.9, -11.24, 11.66], [-1.95, -12.36, 12.19], [-3.89, -11.24, 13.93], [-1.95, -12.36, 14.53], [0.0, 0.0, 16.42], [-3.89, -11.24, 18.31], [-1.95, -12.36, 18.91], [-3.89, -11.24, 20.65], [-1.94, -12.37, 21.15], [-0.02, -0.0, 22.95], [-3.93, -11.29, 24.77], [-1.97, -12.4, 25.32], [-1.23, -5.53, 48.28], [-6.27, -3.78, 48.59], [-5.1, -5.36, 46.7], [0.49, -7.13, 46.51], [-1.41, -5.32, 44.3], [-6.31, -3.79, 44.39], [-5.26, -5.28, 42.3], [0.43, -7.1, 42.3], [-1.37, -5.28, 40.24], [-6.38, -3.73, 40.24], [-5.26, -5.28, 38.18], [0.43, -7.1, 38.18], [-1.37, -5.28, 36.12], [-6.38, -3.73, 36.12], [-5.26, -5.28, 34.06], [0.43, -7.1, 34.06], [-1.42, -5.29, 31.95], [-6.33, -3.78, 31.96], [-5.22, -5.27, 29.77], [0.51, -7.2, 29.91], [-1.38, -5.42, 27.62], [-6.4, -3.64, 27.88], [-3.18, -12.27, 48.28], [-0.43, -10.52, 48.59], [0.73, -12.11, 46.7], [-5.35, -0.39, 46.51], [-3.35, -12.06, 44.3], [-0.47, -10.53, 44.39], [0.58, -12.02, 42.3], [-5.41, -0.36, 42.3], [-3.31, -12.02, 40.24], [-0.54, -10.47, 40.24], [0.58, -12.02, 38.18], [-5.41, -0.36, 38.18], [-3.31, -12.02, 36.12], [-0.54, -10.47, 36.12], [0.58, -12.02, 34.06], [-5.41, -0.36, 34.06], [-3.33, -12.1, 32.04], [-0.52, -10.48, 32.04], [0.6, -12.14, 29.94], [-5.51, -0.27, 29.77], [-3.33, -12.13, 28.07], [-0.45, -10.6, 27.99], [-4.15, -2.16, 48.28], [-1.41, -0.41, 48.59], [-0.24, -1.99, 46.7], [-2.43, -3.76, 46.51], [-4.33, -1.95, 44.3], [-1.45, -0.42, 44.39], [-0.39, -1.91, 42.3], [-2.49, -3.73, 42.3], [-4.29, -1.91, 40.24], [-1.52, -0.36, 40.24], [-0.39, -1.91, 38.18], [-2.49, -3.73, 38.18], [-4.29, -1.91, 36.12], [-1.52, -0.36, 36.12], [-0.39, -1.91, 34.06], [-2.49, -3.73, 34.06], [-4.36, -1.89, 31.94], [-1.48, -0.41, 32.03], [-0.3, -2.02, 29.81], [-2.42, -3.81, 29.77], [-4.1, -2.15, 27.63], [-1.52, -0.39, 28.02], [1.69, -8.9, 48.28], [-3.35, -7.15, 48.59], [-2.19, -8.73, 46.7], [-4.37, -10.5, 46.51], [1.51, -8.69, 44.3], [-3.39, -7.16, 44.39], [-2.34, -8.65, 42.3], [-4.43, -10.47, 42.3], [1.55, -8.65, 40.24], [-3.46, -7.1, 40.24], [-2.34, -8.65, 38.18], [-4.43, -10.47, 38.18], [1.55, -8.65, 36.12], [-3.46, -7.1, 36.12], [-2.34, -8.65, 34.06], [-4.43, -10.47, 34.06], [1.54, -8.67, 32.04], [-3.43, -7.13, 31.97], [-2.26, -8.67, 29.82], [-4.49, -10.42, 29.88], [1.58, -8.88, 28.07], [-3.33, -7.23, 27.72]], "relaxed_positions_A": [[-1.95, -7.87, 7.41], [-0.0, -8.99, 7.96], [-1.95, -10.11, 9.81], [-1.95, -7.87, 11.66], [0.0, -8.99, 12.19], [-1.95, -7.86, 13.93], [0.0, -8.99, 14.53], [-1.95, -10.11, 16.42], [-1.95, -7.86, 18.31], [0.0, -8.99, 18.91], [-1.95, -7.86, 20.65], [-0.0, -8.98, 21.25], [-1.93, -10.11, 23.11], [-1.99, -7.96, 25.06], [-0.03, -8.95, 25.52], [-3.89, -4.5, 7.41], [-1.95, -5.62, 7.96], [-3.89, -6.74, 9.81], [-3.9, -4.5, 11.66], [-1.95, -5.62, 12.19], [-3.89, -4.49, 13.93], [-1.95, -5.62, 14.53], [-3.89, -6.74, 16.42], [-3.89, -4.49, 18.31], [-1.95, -5.62, 18.91], [-3.89, -4.49, 20.65], [-1.94, -5.62, 21.25], [-3.84, -6.72, 23.16], [-3.96, -4.54, 25.07], [-1.9, -5.42, 25.86], [-5.84, -1.12, 7.41], [-3.89, -2.25, 7.96], [-5.84, -3.37, 9.81], [-5.84, -1.13, 11.66], [-3.89, -2.25, 12.19], [-5.84, -1.12, 13.93], [-3.89, -2.25, 14.53], [-5.84, -3.37, 16.42], [-5.84, -1.12, 18.31], [-3.89, -2.25, 18.91], [-5.84, -1.12, 20.65], [-3.88, -2.25, 21.24], [-5.78, -3.36, 23.15], [-5.89, -1.07, 24.96], [-3.91, -2.21, 25.9], [1.95, -7.87, 7.41], [-3.89, -8.99, 7.96], [1.94, -10.11, 9.81], [1.94, -7.87, 11.66], [-3.89, -8.99, 12.19], [1.95, -7.86, 13.93], [-3.89, -8.99, 14.53], [1.95, -10.11, 16.42], [1.95, -7.86, 18.31], [-3.89, -8.99, 18.91], [1.95, -7.86, 20.65], [-3.89, -8.99, 21.25], [1.93, -10.11, 23.08], [1.95, -7.92, 25.0], [-3.9, -9.1, 25.45], [-0.0, -4.5, 7.41], [-5.84, -5.62, 7.96], [-0.0, -6.74, 9.81], [-0.0, -4.5, 11.66], [-5.84, -5.62, 12.19], [0.0, -4.49, 13.93], [-5.84, -5.62, 14.53], [0.0, -6.74, 16.42], [0.0, -4.49, 18.31], [-5.84, -5.62, 18.91], [0.0, -4.49, 20.65], [-5.84, -5.62, 21.25], [-0.04, -6.71, 23.15], [0.1, -4.43, 25.01], [-5.81, -5.7, 25.45], [-1.95, -1.12, 7.41], [-0.0, -2.25, 7.96], [-1.95, -3.37, 9.81], [-1.95, -1.13, 11.66], [0.0, -2.25, 12.19], [-1.95, -1.12, 13.93], [0.0, -2.25, 14.53], [-1.95, -3.37, 16.42], [-1.95, -1.12, 18.31], [0.0, -2.25, 18.91], [-1.95, -1.12, 20.65], [-0.01, -2.25, 21.24], [-1.98, -3.38, 23.19], [-1.89, -1.06, 25.04], [0.02, -2.19, 25.46], [-0.0, -11.24, 7.41], [1.94, -12.36, 7.96], [-0.0, -13.48, 9.81], [-0.0, -11.24, 11.66], [1.95, -12.36, 12.19], [0.0, -11.24, 13.93], [1.95, -12.36, 14.53], [-3.89, 0.0, 16.42], [0.0, -11.24, 18.31], [1.95, -12.36, 18.91], [0.0, -11.24, 20.65], [1.94, -12.35, 21.24], [-3.89, -0.04, 23.13], [-0.01, -11.24, 25.04], [1.94, -12.32, 25.48], [-3.89, -11.24, 7.41], [-1.95, -12.36, 7.96], [3.89, -13.48, 9.81], [-3.9, -11.24, 11.66], [-1.95, -12.36, 12.19], [-3.89, -11.24, 13.93], [-1.95, -12.36, 14.53], [0.0, 0.0, 16.42], [-3.89, -11.24, 18.31], [-1.95, -12.36, 18.91], [-3.89, -11.24, 20.65], [-1.94, -12.36, 21.24], [-0.0, -0.01, 23.08], [-3.9, -11.26, 24.96], [-1.96, -12.41, 25.52], [-1.27, -5.51, 48.47], [-6.31, -3.76, 48.79], [-5.14, -5.34, 46.89], [0.45, -7.11, 46.7], [-1.44, -5.3, 44.49], [-6.35, -3.77, 44.58], [-5.3, -5.26, 42.49], [0.39, -7.08, 42.49], [-1.4, -5.26, 40.43], [-6.42, -3.71, 40.43], [-5.3, -5.26, 38.37], [0.39, -7.08, 38.37], [-1.4, -5.26, 36.31], [-6.42, -3.71, 36.31], [-5.3, -5.26, 34.25], [0.39, -7.08, 34.25], [-1.46, -5.25, 32.15], [-6.35, -3.74, 32.15], [-5.18, -5.28, 30.01], [0.51, -7.18, 30.11], [-1.38, -5.6, 27.76], [-6.29, -3.7, 28.05], [-3.22, -12.25, 48.47], [-0.47, -10.5, 48.79], [0.7, -12.08, 46.89], [-5.38, -0.37, 46.7], [-3.39, -12.04, 44.49], [-0.51, -10.51, 44.58], [0.54, -12.0, 42.49], [-5.44, -0.34, 42.49], [-3.35, -12.0, 40.43], [-0.58, -10.45, 40.43], [0.54, -12.0, 38.37], [-5.44, -0.34, 38.37], [-3.35, -12.0, 36.31], [-0.58, -10.45, 36.31], [0.54, -12.0, 34.25], [-5.44, -0.34, 34.25], [-3.39, -12.06, 32.25], [-0.56, -10.48, 32.23], [0.55, -12.11, 30.15], [-5.57, -0.25, 29.93], [-3.36, -12.12, 28.3], [-0.49, -10.57, 28.21], [-4.19, -2.14, 48.47], [-1.44, -0.39, 48.79], [-0.28, -1.97, 46.89], [-2.47, -3.74, 46.7], [-4.36, -1.93, 44.49], [-1.48, -0.4, 44.58], [-0.43, -1.89, 42.49], [-2.53, -3.71, 42.49], [-4.32, -1.89, 40.43], [-1.55, -0.34, 40.43], [-0.43, -1.89, 38.37], [-2.53, -3.71, 38.37], [-4.32, -1.89, 36.31], [-1.55, -0.34, 36.31], [-0.43, -1.89, 34.25], [-2.53, -3.71, 34.25], [-4.45, -1.82, 32.1], [-1.49, -0.42, 32.2], [-0.34, -2.02, 30.03], [-2.44, -3.84, 29.91], [-4.06, -2.16, 27.85], [-1.51, -0.39, 28.23], [1.65, -8.88, 48.47], [-3.39, -7.13, 48.79], [-2.22, -8.71, 46.89], [-4.41, -10.48, 46.7], [1.47, -8.67, 44.49], [-3.43, -7.14, 44.58], [-2.38, -8.63, 42.49], [-4.47, -10.45, 42.49], [1.52, -8.63, 40.43], [-3.5, -7.08, 40.43], [-2.38, -8.63, 38.37], [-4.47, -10.45, 38.37], [1.52, -8.63, 36.31], [-3.5, -7.08, 36.31], [-2.38, -8.63, 34.25], [-4.47, -10.45, 34.25], [1.49, -8.67, 32.26], [-3.46, -7.09, 32.18], [-2.29, -8.67, 30.12], [-4.53, -10.42, 30.13], [1.54, -8.89, 28.29], [-3.39, -7.25, 28.07]], "largest_force_eV_per_A": 0.018}, "notes_on_the_results": {"warnings": ["The slab of Sm₂O₂S carries a field, by which its levels are put 0.14 eV lower at the interface than in its middle. The values are less sure for that.", "The comparison with measurements had no search of the whole zone, and took every spin–orbit shift from r²SCAN, so it doesn't test how the edges of GeTe are found here."]}, "run_times": ["structure search with the learned potential PET-MAD and D3 (208 atoms): 393 s on 16 vCPUs (AMD EPYC).", "r²SCAN+rVV10 potentials and edges of a bulk crystal in our DFT code, 2 runs (2 to 5 atoms): 7 to 11 s each on 16 vCPUs (AMD EPYC).", "HSE06 band edges of a bulk crystal in our DFT code (5 atoms): 22 s on 16 vCPUs (AMD EPYC).", "HSE06 band edges of a bulk crystal in our DFT code (2 atoms): 11 s on 16 vCPUs (AMD EPYC).", "r²SCAN+rVV10 relaxation of a slab in our DFT code, 4 runs (88 to 208 atoms): 81 to 4,272 s each on 16 vCPUs (AMD EPYC, Intel Xeon).", "r²SCAN+rVV10 single point of a slab in our DFT code, 3 runs (88 to 208 atoms): 60 to 597 s each on 16 vCPUs (AMD EPYC).", "HSE06 band edges of Sm₂O₂S, at listed points and over the zone, in our DFT code (5 atoms): 14 s on 16 vCPUs (AMD EPYC).", "HSE06 band edges of GeTe, at listed points and over the zone, in our DFT code (2 atoms): 11 s on 16 vCPUs (AMD EPYC).", "HSE06 band edges of GeTe over the zone, without and with spin–orbit coupling, each started from r²SCAN, in our DFT code (2 atoms): 110 s on 16 vCPUs (Intel Xeon)."]}